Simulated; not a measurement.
{"series": "Adsorption of SiMe4 on fluorinated crystalline oxides", "what_changes": "the oxide", "about": "These values are gathered from the members' own records, and the series may have further members that aren't given here. A pair of members is compared in the methods that have both. The methods disagree on it if two put it in opposite orders, each by more than any stated margin, and it's otherwise too close to tell if one is within that margin. Signs are counted likewise. A percentage is null where the mean size is within the margin. Agreement between methods doesn't show that they're right.", "quantities": [{"quantity": "adsorption energy, in eV", "methods_and_checks": ["Plane-wave PAW DFT, with one adsorbate in a periodic slab's cell. A learned potential proposed the poses, r²SCAN+rVV10 relaxed the best, and the other functionals took its lowest structure, which they relaxed again on metals and left as it was elsewhere, so another form may be lower in them. Each value is for the lowest structure found in which the adsorbate stays whole, counted from the clean slab and the free adsorbate, and is negative for binding. A member that reacted in every start, or in effect in its lowest structure, is missing. Reactions weren't searched for and no barrier was calculated, so a member with no remark on a lower product may be only metastable too. Members can also differ in their cell, as each one's coverage shows, and unlike surfaces in their slab's thickness and in how fully they're ended."], "members": [{"member": "fluorinated α-Al₂O₃(0001), with 15.3 bridging F per nm²", "note": "0.7 per nm²; no bond to the surface; its class is unchecked against measurements", "r²SCAN+rVV10": -0.28, "rev-vdW-DF2": -0.25, "RPBE-D3": -0.33, "HSE06-D3": -0.39, "ωB97M-V": -0.31}, {"member": "α-cristobalite SiO₂(101) with 4.9 F per nm²", "note": "0.6 per nm²; no bond to the surface; its class is unchecked against measurements", "r²SCAN+rVV10": -0.36, "rev-vdW-DF2": -0.3, "RPBE-D3": -0.35, "HSE06-D3": -0.39, "ωB97M-V": -0.37}, {"member": "fluorinated anatase TiO₂(101), with 5.2 terminal F and 5.2 bridging F per nm²", "note": "0.9 per nm²; no bond to the surface; its class is unchecked against measurements", "r²SCAN+rVV10": -0.35, "rev-vdW-DF2": -0.29, "RPBE-D3": -0.38, "HSE06-D3": -0.45, "ωB97M-V": -0.36}, {"member": "fluorinated β-Ga₂O₃(010), with 2.9 terminal F and 8.7 bridging F per nm²", "note": "0.7 per nm²; C bonded to the surface's Ga at 2.14 Å, with 1 Ga–F bond of the slab opened; counted from a metastable form of the clean slab; its class is unchecked against measurements", "r²SCAN+rVV10": -0.84, "rev-vdW-DF2": -0.6, "RPBE-D3": -0.48, "HSE06-D3": -0.85, "ωB97M-V": -0.71}, {"member": "fluorinated bixbyite Y₂O₃(111), with 3.1 bridging F per nm²", "note": "0.5 per nm²; C bonded to the surface's Y at 3.05 Å; its class is unchecked against measurements", "r²SCAN+rVV10": -0.69, "rev-vdW-DF2": -0.57, "RPBE-D3": -0.66, "HSE06-D3": -0.91, "ωB97M-V": -0.71}, {"member": "fluorinated monoclinic ZrO₂(-111), with 18.0 F per nm²", "note": "0.8 per nm²; H partly bonded to the surface's Zr at 2.73 Å; counted from a metastable form of the clean slab; its class is unchecked against measurements", "r²SCAN+rVV10": -0.43, "rev-vdW-DF2": -0.32, "RPBE-D3": -0.35, "HSE06-D3": -0.52, "ωB97M-V": -0.46}, {"member": "fluorinated bixbyite In₂O₃(111), with 3.4 bridging F per nm²", "note": "0.6 per nm²; no bond to the surface; its class is unchecked against measurements; its own record has a doubt", "r²SCAN+rVV10": -0.71, "rev-vdW-DF2": -0.52, "RPBE-D3": -0.5, "HSE06-D3": -0.79, "ωB97M-V": -0.71}, {"member": "fluorinated rutile SnO₂(110), with 4.7 terminal F and 4.7 bridging F per nm²", "note": "0.8 per nm²; no bond to the surface; the search also met a lower product of a reaction, at -2.20 eV in r²SCAN+rVV10; that product may have a partly filled band, so its energy may depend more than usual on the coverage; its class is unchecked against measurements; its own record has a doubt", "r²SCAN+rVV10": -0.51, "rev-vdW-DF2": -0.5, "RPBE-D3": -0.49, "HSE06-D3": -0.49}, {"member": "fluorinated monoclinic HfO₂(-111), with 18.3 F per nm²", "note": "0.8 per nm²; H partly bonded to the surface's Hf at 2.69 Å, with 1 Hf–F bond of the slab opened; counted from a metastable form of the clean slab; its class is unchecked against measurements", "r²SCAN+rVV10": -0.43, "rev-vdW-DF2": -0.31, "RPBE-D3": -0.37, "HSE06-D3": -0.55, "ωB97M-V": -0.44}], "agreement": {"margin": 0.05, "all methods": {"on_each_member's_sign": {"agree": 9, "disagree": 0}, "on_each_pair's_order": {"agree": 18, "disagree": 2, "too_close_to_tell": 16}}, "rev-vdW-DF2 against r²SCAN+rVV10": {"on_each_member's_sign": {"agree": 9, "disagree": 0}, "on_each_pair's_order": {"agree": 25, "disagree": 0, "too_close_to_tell": 11}, "mean_difference": 0.104, "mean_absolute_difference_as_percent_of_the_mean_size": 20.4, "mean_absolute_difference_in_changes_between_members_as_percent_of_their_mean_size": 38.9}, "RPBE-D3 against r²SCAN+rVV10": {"on_each_member's_sign": {"agree": 9, "disagree": 0}, "on_each_pair's_order": {"agree": 21, "disagree": 1, "too_close_to_tell": 14}, "mean_difference": 0.0767, "mean_absolute_difference_as_percent_of_the_mean_size": 18.5, "mean_absolute_difference_in_changes_between_members_as_percent_of_their_mean_size": 62.6}, "HSE06-D3 against r²SCAN+rVV10": {"on_each_member's_sign": {"agree": 9, "disagree": 0}, "on_each_pair's_order": {"agree": 28, "disagree": 2, "too_close_to_tell": 6}, "mean_difference": -0.0822, "mean_absolute_difference_as_percent_of_the_mean_size": 17.0, "mean_absolute_difference_in_changes_between_members_as_percent_of_their_mean_size": 36.2}, "ωB97M-V against r²SCAN+rVV10": {"on_each_member's_sign": {"agree": 8, "disagree": 0}, "on_each_pair's_order": {"agree": 22, "disagree": 0, "too_close_to_tell": 6}, "mean_difference": 0.0025, "mean_absolute_difference_as_percent_of_the_mean_size": 5.9, "mean_absolute_difference_in_changes_between_members_as_percent_of_their_mean_size": 19.4}}}]}